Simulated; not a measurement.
{"formula": "Mg5I2O12", "space_group": "P1", "property": "effective masses", "method": {"name": "r²SCAN without spin–orbit coupling or phonons, as the bare bands' conductivity masses, averaged over each edge's carriers at 300 K", "program": "The DFT code and BoltzTraP2 26.3.1", "known_error": "We have no test on bands as narrow as its holes', whose masses depend strongly on the functional, and whose real carriers often hop as small polarons, while in our tests the electrons' masses of 12 semiconductors were 8% off HSE06's."}, "notes": ["A carrier's mass is the harmonic mean over directions.", "The distance to the next band is the least at one k-point, among the states within 0.1 eV of the edge.", "Values are capped at 50 mₑ. A heavier mass is only rough, and the interpolation's noise can make it far too light.", "Coordinates of k are in the reciprocal axes of the conventional cell.", "The remaining notes are on the crystal's structure and ground state.", "The gap in r²SCAN is typically 20 to 30% too narrow, by our tests."], "values": {"electron_mass_mₑ": 0.59, "electron_masses_by_direction_mₑ": {"at 3° from [1−11]": 0.55, "at 29° from [10−1]": 0.61, "at 26° from [011]": 0.62}, "electron_density_of_states_mass_mₑ": 0.57, "effective_density_of_conduction_states_at_300_K_per_cm3": 1.1e+19, "conduction_bottom_at": "Γ", "distance_to_the_next_conduction_band_eV": 0.82, "hole_mass_mₑ": 25, "hole_masses_by_direction_mₑ": {"at 14° from c": 16, "at 12° from b": 26, "at 14° from the normal to the bc plane": "over 50"}, "hole_density_of_states_mass_mₑ": 23, "effective_density_of_valence_states_at_300_K_per_cm3": 2.7e+21, "valence_top_at": "zone-boundary point k = (0.5, 0, 0.5)", "distance_to_the_next_valence_band_eV": 0.06}, "structure": {"cell": {"a": 5.104, "b": 5.281, "c": 7.581, "alpha": 90.16, "beta": 89.24, "gamma": 89.84}, "sites": [["Mg", "1a", 0, 0, 0], ["Mg", "1a", 0.005, 0.4451, 0.7536], ["Mg", "1a", 0.4949, 0.3875, 0.5045], ["Mg", "1a", 0.5153, 0.9441, 0.2896], ["Mg", "1a", 0.5297, 0.4927, 0.0312], ["I", "1a", 0.0169, 0.4519, 0.2823], ["I", "1a", 0.5034, 0.9299, 0.7758], ["O", "1a", 0.1409, 0.3731, 0.05], ["O", "1a", 0.1956, 0.1076, 0.7527], ["O", "1a", 0.2003, 0.1747, 0.3637], ["O", "1a", 0.3244, 0.6282, 0.3279], ["O", "1a", 0.36, 0.6147, 0.7105], ["O", "1a", 0.38, 0.8621, 0.0124], ["O", "1a", 0.6119, 0.0166, 0.552], ["O", "1a", 0.6913, 0.215, 0.8646], ["O", "1a", 0.7124, 0.2656, 0.223], ["O", "1a", 0.7978, 0.7399, 0.8462], ["O", "1a", 0.8435, 0.7387, 0.1942], ["O", "1a", 0.8698, 0.5048, 0.5053]], "relaxed_in": "r²SCAN", "starting_structure": "a guess, made by putting other elements into another crystal's structure, and relaxing or resizing it with learned potentials"}, "ground_state": {"method": "r²SCAN", "program": "dft", "energy_above_hull_meV_per_atom": 0, "magnetic_order": "none"}, "notes_on_the_results": {"notes": ["Holes, whose edge lies at the zone-boundary point k = (0.5, 0, 0.5): 15.7 mₑ at 14° from c, 25.5 at 12° from b and 59 at 14° from the normal to the bc plane, with a harmonic mean of 25.0. Their density-of-states mass, with all bands and valleys, is 22.5 mₑ. At the edge's own wavevector, the next band lies 0.15 eV lower. Among the states within 0.1 eV of the edge, that vertical distance falls to about 0.06 eV."]}, "run_times": {"this_property": ["r²SCAN single point with band energies, 5 runs (19 atoms, 48 k-points): from 24 s (bands at 122 k-points) to 76 s (bands at 320 k-points) on 16 vCPUs (Intel Xeon), summing to 4.2 min.", "BoltzTraP2, band interpolation and Boltzmann transport (19 atoms, 6 bands, 612 irreducible k-points): 11 s on 4 vCPUs (AMD EPYC).", "Together these used 67 vCPU-minutes."]}}